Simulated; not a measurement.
{"formula": "Cm2ReO5", "space_group": "I4/m", "property": "altermagnetism and spin splitting", "method": {"name": "r²SCAN", "program": "dft", "known_error": "Its classing of a given order agreed with a second analysis for all 137 antiferromagnets in our tests, so it is as sure as the calculated order and structure."}, "notes": ["The values leave out spin–orbit coupling.", "The remaining notes are on the crystal's structure and ground state.", "Nearly all the compounds of Cm from which the hull is built are copies of like elements' compounds, so a missing competing phase is likelier than usual.", "The gap in r²SCAN is typically 20 to 30% too narrow, by our tests.", "With spin–orbit coupling a gap in r²SCAN is usually too narrow, so it needn't be nearer the real one than the gap without.", "r²SCAN can choose the wrong magnetic order, or give one to a crystal that really has none."], "structure": {"cell": {"a": 8.783, "c": 5.874}, "sites": [["Cm", "8h", 0.1059, 0.3204, 0], ["Re", "4e", 0, 0, 0.3101], ["O", "4d", 0, 0.5, 0.25], ["O", "16i", 0.096, 0.809, 0.2423]], "relaxed_in": "r²SCAN", "starting_structure": "a guess, made by putting other elements into another crystal's structure, with its cell estimated from like compounds, by learned potentials and a fit to DFT's volumes"}, "values": {"is_altermagnet": false, "largest_spin_moment_within_a_sphere_μB": 6.4, "best_other_order_less_best_altermagnet_meV_per_magnetic_atom": -3.3}, "ground_state": {"method": "r²SCAN", "program": "dft", "energy_above_hull_meV_per_atom": 7, "magnetic_order": "antiferromagnetic"}, "notes_on_the_results": {"notes": ["In the calculated order, spins are opposed in all of the Cm–Cm pairs at 3.66 Å and in half at 3.92 Å. The real crystal's pattern can be another.", "It isn't an altermagnet, since an inversion takes one spin's atoms to the other's, which makes the two spins' bands the same at every k-point. Of the orders that were searched, the best altermagnet lies 3.3 meV per Cm higher. That compares the best order of each sort on the structure and k-points of the search's rougher runs, and so leaves out what each gains by relaxing.", "The remaining notes are on the crystal's structure and ground state.", "The crystal lies 7 meV per atom above another structure of this formula, one built by analogy with a form of Sm₂ReO₅, in space group P4/n."]}}